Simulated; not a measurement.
{"subject": "Diffusion of the Al interstitial along the coincidence interface of RuAl(110) with N-terminated TiN(111)", "series": ["Interstitials diffusing along the coincidence interface of RuAl(110) with N-terminated TiN(111), in which the moving element changes", "Diffusion of the Al interstitial along interfaces of RuAl (CsCl type), in which the liner or cap changes"], "method": "Plane-wave PAW r²SCAN, at a cutoff of 510 eV, with no spin–orbit coupling, zero-point energy, tunnelling or entropy. The periodic cell has 303 sites and one defect, 8.9 Å from its images. Its size is fixed, as are the atoms at its second interface, 12.1 Å away through the RuAl and 8.9 Å on the other side. The perfect crystal's cell has 128 sites, and meshes that are about as dense. The perfect crystal's lowest form was also relaxed in r²SCAN in a cell of 432 sites. That changes its lowest energy by -0.10 eV in r²SCAN, and the segregation energies count from there. PBEsol and RPBE take r²SCAN's change. The perfect crystal's barriers are still the smaller cell's. A learned potential proposed the defect's forms and the hops between them, some of several atoms at once, from 4.5 Å into the RuAl, where heights are negative, to 1.0 Å beyond the interface. An optimiser of ours then relaxed on r²SCAN's forces the forms that might be lowest, and the forms and saddles of the lowest routes, aiming at 0.03 eV/Å, on 3 k-points and with a Gaussian smearing of 0.25 eV. Those runs had no spin. Hops in which atoms pass from site to site in a ring round the cell, or that take an antisite about half its width from the rest of the defect, were left out. Each relaxed hop was traced from end to end, in steps that move no atom by more than about 1 Å, so a short one may have no points but its ends and its top. No frequencies were calculated. Each energy is a single point on 18 k-points, with a search for lower electronic states, extrapolated from a smearing of 0.15 eV. There the program solves a few k-points and interpolates to the rest, and the search's trials take a coarser mesh. The other methods are such single points on r²SCAN's deciding structures, on 18 k-points, scaled to their own volume of RuAl: PBEsol (480 eV, lengths × 0.9975) and RPBE (480 eV, lengths × 1.0131). Lengths, charges and moments are r²SCAN's. A route is a chain of hops that carries the defect on without end, at least partly along the named direction, and its migration barrier is its highest point over that defect's lowest form. Forms with Al on the other element's site, beside an extra atom of that, were sought too, and a barrier counts from one if it's lowest. Hops to them weren't sought systematically, though any that turned up count, and that atom wasn't followed away. The clean interface has the crystal's composition, and a strongly bound defect may mean that a real one doesn't. Each migration barrier counts from the lowest state in its own cell, so where the interface binds the mover it can have a higher one than the crystal and still carry more.", "known_errors": "In random cases without a gap, a second search, twice as hard and on another potential, changed the easiest direction's value by 0.03 eV on average (2% of the mean value), and by over 0.1 eV in 4 of 32, and the other direction's by 0.02 eV on average (1% of the mean value), and by over 0.1 eV in 3 of 32. In tests, mostly of metals' grain boundaries, a new search in a cell of about twice the area changed the easiest direction's value by 0.15 eV on average (8% of the mean value), and by over 0.1 eV in 7 of 12, and the other direction's by 0.13 eV on average (6% of the mean value), and by over 0.1 eV in 3 of 11. One ordered boundary or interface at 0 K isn't a real one, which is more disordered and has many routes. ", "lab_check": "This sort missed its lab check, of activation energies along wires' interfaces. Differences between liners or caps were off by 0.39 eV, or 128% of their measured size. Real liners and caps are often amorphous, and ours are crystals.", "clean_interface": {"method": "r²SCAN", "surface_cells_of_wire_and_partner": [13, 21], "angle_between_their_shortest_lattice_vectors_deg": 11.3, "wire_strain_percent": 0, "partner_principal_strains_percent": [1.7, -1.2], "wire_thickness_A": 12.1, "partner_thickness_A": 8.9, "wire_atoms_in_a_full_layer": 26, "wire_atoms_added_at_the_interface": 0, "wires_outer_layers": [{"atoms": 26, "spacing_from_the_partners_first_layer_A": 1.68}], "pairs_across_the_interface": {"Al-N": {"shortest_A": 1.88, "within_2.3_A": {"pairs_per_nm2": 9.2, "mean_A": 2.01}}, "Al-Ti": {"shortest_A": 2.77, "within_3.37_A": {"pairs_per_nm2": 12.8, "mean_A": 3.13}}, "Ru-N": {"shortest_A": 1.94, "within_2.6_A": {"pairs_per_nm2": 14.1, "mean_A": 2.15}}, "Ru-Ti": {"shortest_A": 2.65, "within_3.67_A": {"pairs_per_nm2": 20.2, "mean_A": 3.22}}}, "work_of_separation_J_m2": 2.64, "work_of_parting_one_layer_within_the_wire_J_m2": 4.56, "found_by": "learned potentials' searches over translations and the number of the wire's formula units, with the lowest forms relaxed in r²SCAN. The orientation and termination were chosen, and the interface was kept sharp."}, "doubts": ["Some of these results are doubtful; see the notes after them."], "in_the_perfect_crystal": [{"defect": "the Al interstitial", "searched": {"PET-MAD": {"starts": 105, "forms": 3, "paths": 252}, "r²SCAN": {"forms": 2, "paths": 1, "further_tops_looked_at": 9}}, "forms": [{"form": "A", "antisites": ["Al on Ru"], "atoms_between_sites": ["Ru", "Ru"], "Al_atom_farthest_off_a_site": {"neighbours_A": {"Ru": [2.23, 2.41], "Al": [2.54, 2.54, 2.54, 2.54]}, "next_atom_beyond_those_A": 2.9, "Voronoi_volume_A3": 13.3, "from_the_nearest_Al_site_A": 2.28, "Bader_charge_e": 1.49}, "host_atoms_well_off_their_sites": 3, "over_the_lowest_form_eV": {"r²SCAN": 0.0}}, {"form": "B", "atoms_between_sites": ["Al", "Al"], "Al_atom_farthest_off_a_site": {"neighbours_A": {"Al": [2.16, 2.49, 2.49], "Ru": [2.22, 2.22, 2.67, 2.68, 2.68, 2.68]}, "next_atom_beyond_those_A": 3.15, "Voronoi_volume_A3": 11.6, "from_the_nearest_Al_site_A": 1.13}, "host_atoms_well_off_their_sites": 2, "over_the_lowest_form_eV": {"r²SCAN": 0.44}}], "main_hops": [{"hop": 1, "between_forms": ["A", "B"], "atoms_that_move_A": [["Al", 1.31], ["Ru", 1.29], ["Ru", 0.91], ["Al", 0.82]], "Al_at_the_top": {"neighbours_A": {"Ru": [2.24, 2.28, 2.66, 2.66], "Al": [2.24, 2.48, 2.48, 2.77]}, "next_atom_beyond_those_A": 3.03, "Voronoi_volume_A3": 12.2, "moment_muB": 0.01}, "top_over_its_two_ends_eV": {"r²SCAN": [0.54, 0.1]}, "top_over_the_lowest_form_eV": {"r²SCAN": 0.54}}], "lowest_route_in_any_direction": {"hops_in_a_repeat": 2, "repeat_A": 4.21, "highest_hop": 1, "migration_barrier_eV": {"r²SCAN": 0.54, "PBEsol": 0.33, "RPBE": 0.38}}}], "at_the_interface": [{"defect": "the Al interstitial", "searched": {"PET-MAD": {"starts": 396, "forms": 84, "paths": 740}, "r²SCAN": {"forms": 10, "paths": 5, "further_tops_looked_at": 4}}, "forms": [{"form": "A", "atoms_between_sites": ["Al"], "Al_atom_farthest_off_a_site": {"height_A": 0.33, "neighbours_A": {"N": [1.8, 1.81, 1.84]}, "next_atom_beyond_those_A": 2.22, "Voronoi_volume_A3": 8.8, "from_the_nearest_Al_site_A": 2.08, "Bader_charge_e": 2.3}, "host_atoms_well_off_their_sites": 1, "over_the_lowest_form_eV": {"r²SCAN": 0.0}}, {"form": "B", "atoms_between_sites": ["Al"], "Al_atom_farthest_off_a_site": {"height_A": 0.36, "neighbours_A": {"N": [1.8, 1.82, 1.83]}, "next_atom_beyond_those_A": 2.2, "Voronoi_volume_A3": 8.6, "from_the_nearest_Al_site_A": 2.42, "Bader_charge_e": 2.33}, "host_atoms_well_off_their_sites": 1, "over_the_lowest_form_eV": {"r²SCAN": 0.14}}, {"form": "C", "atoms_between_sites": ["Al"], "Al_atom_farthest_off_a_site": {"height_A": 0.31, "neighbours_A": {"N": [1.79, 1.82, 1.83]}, "next_atom_beyond_those_A": 2.24, "Voronoi_volume_A3": 8.8, "from_the_nearest_Al_site_A": 1.72, "Bader_charge_e": 2.25}, "host_atoms_well_off_their_sites": 1, "over_the_lowest_form_eV": {"r²SCAN": 0.71}}, {"form": "D", "atoms_between_sites": ["Al", "Ru"], "Al_atom_farthest_off_a_site": {"height_A": 0.03, "neighbours_A": {"N": [1.87, 1.89, 1.89]}, "next_atom_beyond_those_A": 2.29, "Voronoi_volume_A3": 10.3, "from_the_nearest_Al_site_A": 1.99, "Bader_charge_e": 2.22, "moment_muB": 0.01}, "host_atoms_well_off_their_sites": 2, "over_the_lowest_form_eV": {"r²SCAN": 0.72}}, {"form": "E", "atoms_between_sites": ["Al", "Al"], "Al_atom_farthest_off_a_site": {"height_A": 0.31, "neighbours_A": {"N": [1.83, 1.83, 1.83]}, "next_atom_beyond_those_A": 2.28, "Voronoi_volume_A3": 9.1, "from_the_nearest_Al_site_A": 1.4, "Bader_charge_e": 2.3}, "host_atoms_well_off_their_sites": 2, "over_the_lowest_form_eV": {"r²SCAN": 0.74}}, {"form": "F", "atoms_between_sites": ["Al"], "Al_atom_farthest_off_a_site": {"height_A": 0.33, "neighbours_A": {"N": [1.8, 1.83, 1.84]}, "next_atom_beyond_those_A": 2.21, "Voronoi_volume_A3": 8.9, "from_the_nearest_Al_site_A": 1.89, "Bader_charge_e": 2.33}, "host_atoms_well_off_their_sites": 1, "over_the_lowest_form_eV": {"r²SCAN": 0.81}}, {"form": "G", "atoms_between_sites": ["Al"], "Al_atom_farthest_off_a_site": {"height_A": 0.27, "neighbours_A": {"N": [1.8, 1.82, 1.84]}, "next_atom_beyond_those_A": 2.25, "Voronoi_volume_A3": 9.2, "from_the_nearest_Al_site_A": 1.98, "Bader_charge_e": 2.16}, "host_atoms_well_off_their_sites": 1, "over_the_lowest_form_eV": {"r²SCAN": 0.86}}, {"form": "H", "atoms_between_sites": ["Al", "Ru"], "Al_atom_farthest_off_a_site": {"height_A": -0.16, "neighbours_A": {"N": [1.9, 1.93, 2.06]}, "next_atom_beyond_those_A": 2.31, "Voronoi_volume_A3": 10.5, "from_the_nearest_Al_site_A": 1.8, "Bader_charge_e": 2.15, "moment_muB": 0.01}, "host_atoms_well_off_their_sites": 2, "over_the_lowest_form_eV": {"r²SCAN": 0.87}}, {"form": "I", "atoms_between_sites": ["Al"], "Al_atom_farthest_off_a_site": {"height_A": 0.13, "neighbours_A": {"N": [1.84, 1.84, 1.95]}, "next_atom_beyond_those_A": 2.19, "Voronoi_volume_A3": 8.9, "from_the_nearest_Al_site_A": 2.07, "Bader_charge_e": 2.21}, "host_atoms_well_off_their_sites": 1, "over_the_lowest_form_eV": {"r²SCAN": 0.96}}], "main_hops": [{"hop": 1, "between_forms": ["B", "H"], "atoms_that_move_A": [["Al", 1.9], ["Ru", 1.03]], "Al_at_the_top": {"height_A": -0.16, "neighbours_A": {"N": [1.83, 1.91]}, "next_atom_beyond_those_A": 2.33, "Voronoi_volume_A3": 11.5, "Bader_charge_e": 2.17}, "top_over_its_two_ends_eV": {"r²SCAN": [0.81, 0.09]}, "top_over_the_lowest_form_eV": {"r²SCAN": 0.96}}, {"hop": 2, "between_forms": ["B", "E"], "atoms_that_move_A": [["Al", 2.64], ["Al", 1.56]], "Al_at_the_top": {"height_A": -0.32, "neighbours_A": {"N": [1.92, 1.94]}, "next_atom_beyond_those_A": 2.27, "Voronoi_volume_A3": 10.6, "Bader_charge_e": 2.17}, "top_over_its_two_ends_eV": {"r²SCAN": [1.14, 0.55]}, "top_over_the_lowest_form_eV": {"r²SCAN": 1.28}}, {"hop": 3, "between_forms": ["I", "A"], "atoms_that_move_A": [["Al", 1.91], ["Al", 1.9]], "Al_at_the_top": {"height_A": -0.51, "neighbours_A": {"N": [1.89, 2.13], "Ru": [2.29, 2.35], "Al": [2.4]}, "next_atom_beyond_those_A": 2.63, "Voronoi_volume_A3": 11.4, "Bader_charge_e": 2.08}, "top_over_its_two_ends_eV": {"r²SCAN": [0.46, 1.42]}, "top_over_the_lowest_form_eV": {"r²SCAN": 1.42}}, {"hop": 4, "between_forms": ["I", "E"], "atoms_that_move_A": [["Al", 1.7]], "Al_at_the_top": {"height_A": -0.02, "neighbours_A": {"N": [1.8, 1.84]}, "next_atom_beyond_those_A": 2.21, "Voronoi_volume_A3": 10.0, "Bader_charge_e": 2.05}, "top_over_its_two_ends_eV": {"r²SCAN": [0.88, 1.1]}, "top_over_the_lowest_form_eV": {"r²SCAN": 1.84}}], "lowest_route_along_[001]": {"hops_in_a_repeat": 5, "repeat_A": {"[001]": 2.98, "[1-10]": 8.44}, "highest_hop": 4, "migration_barrier_eV": {"r²SCAN": 1.84, "PBEsol": 1.77, "RPBE": 1.69}}, "lowest_route_along_[1-10]": {"hops_in_a_repeat": 5, "repeat_A": {"[001]": 2.98, "[1-10]": 8.44}, "highest_hop": 4, "migration_barrier_eV": {"r²SCAN": 1.84, "PBEsol": 1.77, "RPBE": 1.69}}}], "result": {"in the perfect crystal": {"migration_barrier_eV": {"r²SCAN": 0.54, "PBEsol": 0.33, "RPBE": 0.38}}, "along [001]": {"migration_barrier_eV": {"r²SCAN": 1.84, "PBEsol": 1.77, "RPBE": 1.69}}, "along [1-10]": {"migration_barrier_eV": {"r²SCAN": 1.84, "PBEsol": 1.77, "RPBE": 1.69}}, "segregation_energy_eV_negative_if_bound": {"r²SCAN": -2.54, "PBEsol": -3.05, "RPBE": -2.67}, "easiest_top_over_the_lowest_state_in_the_perfect_crystal_eV": {"r²SCAN": -0.7, "PBEsol": -1.28, "RPBE": -0.98}, "easiest_direction_less_the_perfect_crystal_eV": {"r²SCAN": 1.3, "PBEsol": 1.44, "RPBE": 1.31}, "agreement": "The methods agree on the sign. In r²SCAN, PBEsol and RPBE the migration barrier is higher along the interface. They span 0.14 eV, or 10% of the largest.", "with_the_segregation_energy_counted": {"about": "That difference plus the segregation energy is the change in the activation energy of the flux that this defect carries, while it's dilute and in equilibrium with the perfect crystal. A strongly bound one soon fills its sites, and then gains less. Another defect may carry more.", "easiest_direction_less_the_perfect_crystal_eV": {"r²SCAN": -1.23, "PBEsol": -1.61, "RPBE": -1.36}, "agreement": "The methods agree on the sign. In r²SCAN, PBEsol and RPBE that flux has a lower activation energy along the interface. They span 0.38 eV, or 24% of the largest."}, "log10_rates": {"about": "The common logarithm of (kT/h) exp(−E/kT), per second, with that migration barrier as E. The prefactor is assumed, and entropies and correlation are left out, so it may be off by a few powers of ten. It's for a defect that is already there.", "at_100_C": {"easiest direction": {"r²SCAN": -12.0, "PBEsol": -11.0, "RPBE": -9.9, "spread": 2.1}, "perfect crystal": {"r²SCAN": 5.6, "PBEsol": 8.4, "RPBE": 7.8, "spread": 2.8}}, "at_400_C": {"easiest direction": {"r²SCAN": -0.6, "PBEsol": -0.1, "RPBE": 0.5, "spread": 1.1}, "perfect crystal": {"r²SCAN": 9.1, "PBEsol": 10.7, "RPBE": 10.3, "spread": 1.6}}}}, "structures": {"of": "the Al interstitial, at the interface, relaxed in r²SCAN", "cell_A": [[-2.9827, 8.4365, 0.0], [-17.8964, -4.2182, 0.0], [0.0428, -0.6317, 20.9972]], "interface_at_z_A": 10.5, "symbols": "Ru Ru Ru Ru Ru Ru Ru Ru Ru Ru Ru Ru Ru Ti Ti Ti Ti Ti Ti Ti Ti Ti Ti Ti Ti Ti Ti Ti Ti Ti Ti Ti Ti Ti N N N N N N N N N N N N N N N N N N N N N Al Al Al Al Al Al Al Al Al Al Al Al Al Ru Ru Ru Ru Ru Ru Ru Ru Ru Ru Ru Ru Ru Ru Ru Ru Ru Ru Ru Ru Ru Ru Ru Ru Ru Ru Ru Ru Ru Ru Ru Ru Ru Ru Ru Ru Ru Ru Ru Ru Ru Ru Ru Ru Ru Ru Ru Ru Ru Ru Ru Ru Ru Ru Ru Ru Ru Ru Ru Ru Ru Ru Ru Ru Ru N N N N N N N N N N N N N N N N N N N N N Ti Ti Ti Ti Ti Ti Ti Ti Ti Ti Ti Ti Ti Ti Ti Ti Ti Ti Ti Ti Ti N N N N N N N N N N N N N N N N N N N N N Ti Ti Ti Ti Ti Ti Ti Ti Ti Ti Ti Ti Ti Ti Ti Ti Ti Ti Ti Ti Ti N N N N N N N N N N N N N N N N N N N N N Al Al Al Al Al Al Al Al Al Al Al Al Al Al Al Al Al Al Al Al Al Al Al Al Al Al Al Al Al Al Al Al Al Al Al Al Al Al Al Al Al Al Al Al Al Al Al Al Al Al Al Al Al Al Al Al Al Al Al Al Al Al Al Al Al Al", "lowest_form_A": [[2.6, -5.1, 20.08], [2.6, -0.89, 20.22], [5.61, -5.18, 19.99], [5.53, -0.87, 20.19], [8.58, -5.18, 19.93], [8.48, -0.85, 20.08], [11.48, -5.02, 20.03], [11.48, -0.91, 20.07], [14.46, -5.02, 19.99], [14.42, -0.83, 20.17], [17.39, -5.05, 20.1], [17.35, -0.87, 20.23], [17.5, 3.38, 20.18], [9.65, 1.23, 17.33], [9.64, -6.64, 17.4], [6.63, -6.01, 17.51], [14.61, 2.84, 17.38], [14.6, -4.99, 17.34], [11.64, -4.39, 17.37], [8.69, -3.79, 17.4], [5.67, -3.2, 17.34], [4.65, -8.25, 17.39], [19.56, -3.42, 17.26], [16.62, -2.8, 17.28], [13.67, -2.16, 17.41], [10.69, -1.56, 17.45], [7.67, -1.01, 17.46], [4.68, -0.43, 17.42], [3.65, -5.4, 17.45], [18.61, -0.58, 17.48], [15.66, 0.02, 17.44], [12.64, 0.64, 17.35], [2.67, -2.58, 17.34], [17.58, 2.24, 17.33], [12.95, -5.62, 18.62], [10.05, -4.92, 18.53], [7.0, -4.25, 18.61], [17.94, -3.88, 18.43], [14.98, -3.34, 18.5], [12.02, -2.62, 18.53], [9.03, -2.16, 18.51], [5.99, -1.6, 18.4], [4.98, -6.58, 18.49], [2.0, -6.07, 18.4], [16.96, -1.17, 18.32], [13.97, -0.44, 18.32], [10.95, 0.21, 18.43], [7.99, 0.69, 18.52], [8.03, -7.13, 18.57], [3.89, -3.72, 18.49], [0.98, -3.05, 18.32], [15.96, 1.76, 18.38], [12.97, 2.33, 18.62], [3.01, -0.92, 18.32], [3.0, -8.7, 18.33], [4.07, -2.96, 20.23], [7.05, -7.25, 20.27], [7.02, -2.95, 20.13], [10.07, -7.24, 20.22], [9.94, -2.94, 20.15], [10.05, 1.24, 20.07], [12.95, -2.95, 20.23], [12.98, 1.25, 20.24], [15.9, -2.94, 20.19], [15.91, 1.29, 20.24], [18.9, -2.94, 20.0], [1.04, -3.0, 20.2], [4.07, -7.22, 20.16], [2.5, -2.34, 1.2], [5.46, -6.57, 1.2], [5.51, -2.38, 1.17], [8.5, -6.54, 1.22], [8.47, -2.38, 1.15], [8.5, 1.91, 1.17], [11.43, -2.37, 1.2], [11.42, 1.89, 1.15], [14.42, -2.34, 1.21], [14.4, 1.88, 1.24], [17.41, -2.32, 1.17], [17.39, 1.87, 1.2], [2.46, -6.56, 1.15], [2.49, -0.22, 3.34], [5.47, -4.44, 3.31], [5.5, -0.23, 3.33], [8.47, -4.45, 3.32], [8.48, -0.23, 3.3], [11.46, -4.45, 3.34], [11.43, -0.23, 3.32], [14.43, -4.44, 3.34], [14.41, -0.23, 3.37], [17.39, -4.44, 3.34], [17.41, -0.22, 3.36], [17.37, 4.0, 3.33], [2.48, -4.44, 3.33], [5.46, -6.53, 5.36], [5.47, -2.32, 5.4], [8.47, -6.55, 5.4], [8.46, -2.33, 5.4], [11.48, -6.55, 5.4], [11.47, -2.32, 5.41], [11.44, 1.89, 5.44], [14.44, -2.32, 5.46], [14.41, 1.9, 5.43], [17.38, -2.31, 5.46], [17.39, 1.9, 5.44], [2.41, -6.53, 5.36], [2.48, -2.31, 5.42], [5.43, -4.38, 7.52], [5.48, -0.19, 7.56], [8.49, -4.45, 7.55], [8.46, -0.23, 7.57], [11.47, -4.43, 7.55], [11.46, -0.21, 7.57], [14.45, -4.44, 7.64], [14.44, -0.18, 7.58], [17.37, -4.46, 7.6], [17.39, -0.17, 7.63], [20.34, -4.43, 7.54], [2.45, -4.37, 7.59], [2.46, -0.2, 7.5], [5.47, -2.17, 9.6], [8.52, -6.67, 9.4], [8.61, -2.31, 9.55], [11.5, -6.58, 9.68], [11.49, -2.37, 9.63], [11.46, 1.82, 9.8], [14.44, -2.28, 9.72], [14.43, 1.84, 9.76], [17.43, -2.33, 9.71], [17.32, 2.0, 9.87], [2.49, -6.47, 9.56], [2.4, -2.19, 9.78], [5.2, -6.52, 9.3], [8.06, -7.16, 11.52], [5.09, -6.57, 11.47], [2.05, -5.9, 11.39], [12.94, -5.55, 11.16], [9.96, -4.95, 11.47], [7.02, -4.44, 11.46], [4.11, -3.82, 11.43], [18.94, 1.0, 11.18], [17.94, -3.91, 11.26], [14.98, -3.44, 11.35], [11.97, -2.8, 11.46], [8.96, -2.06, 11.48], [6.01, -1.42, 11.41], [3.05, -0.85, 11.34], [20.89, -4.58, 11.26], [16.89, -1.07, 11.29], [13.91, -0.62, 11.27], [10.94, 0.12, 11.28], [7.98, 0.66, 11.37], [15.86, 1.66, 11.27], [12.97, 2.38, 11.2], [6.36, 0.18, 12.54], [6.34, -7.78, 12.69], [3.39, -7.04, 12.33], [11.32, 1.76, 12.45], [11.33, -6.07, 12.41], [8.48, -5.45, 12.64], [5.28, -4.83, 12.62], [2.37, -4.28, 12.47], [16.29, 3.4, 12.38], [16.27, -4.46, 12.47], [13.28, -3.86, 12.45], [10.29, -3.22, 12.35], [7.31, -2.66, 12.31], [4.36, -2.06, 12.29], [1.39, -1.48, 12.28], [18.26, -2.23, 12.34], [15.23, -1.68, 12.34], [12.26, -1.06, 12.38], [9.3, -0.43, 12.51], [17.23, 0.54, 12.39], [14.28, 1.15, 12.42], [9.69, -6.61, 13.78], [6.68, -6.04, 13.8], [3.67, -5.44, 13.72], [14.61, -5.01, 13.68], [11.65, -4.4, 13.72], [8.67, -3.78, 13.76], [5.69, -3.18, 13.72], [2.68, -2.58, 13.65], [19.57, -3.39, 13.64], [16.6, -2.78, 13.65], [13.63, -2.2, 13.68], [10.65, -1.59, 13.71], [7.68, -1.0, 13.74], [4.7, -0.42, 13.76], [4.65, -8.26, 13.7], [18.58, -0.57, 13.65], [15.6, 0.01, 13.64], [12.63, 0.62, 13.65], [9.66, 1.25, 13.69], [17.59, 2.22, 13.61], [14.61, 2.82, 13.64], [8.01, 0.72, 14.95], [8.0, -7.13, 15.02], [5.0, -6.53, 14.98], [12.94, 2.31, 14.89], [12.99, -5.54, 14.91], [10.05, -4.93, 14.96], [7.02, -4.38, 14.98], [4.0, -3.74, 14.92], [3.03, -8.77, 14.81], [17.91, -3.96, 14.84], [14.94, -3.34, 14.89], [11.98, -2.72, 14.93], [8.99, -2.13, 14.94], [6.0, -1.53, 14.91], [3.02, -0.98, 14.92], [2.01, -5.94, 14.86], [16.94, -1.12, 14.86], [13.96, -0.52, 14.87], [10.98, 0.11, 14.91], [1.0, -3.12, 14.87], [15.89, 1.71, 14.87], [11.33, -6.05, 16.16], [8.34, -5.47, 16.21], [5.33, -4.9, 16.19], [16.27, -4.48, 16.1], [13.29, -3.85, 16.15], [10.33, -3.24, 16.17], [7.34, -2.67, 16.16], [4.35, -2.07, 16.13], [3.34, -7.08, 16.07], [18.25, -2.25, 16.05], [15.27, -1.64, 16.08], [12.3, -1.03, 16.12], [9.33, -0.45, 16.14], [6.36, 0.13, 16.17], [6.35, -7.67, 16.15], [2.33, -4.29, 16.11], [17.26, 0.55, 16.06], [14.29, 1.18, 16.08], [11.32, 1.78, 16.11], [1.34, -1.44, 16.06], [19.24, -5.07, 16.04], [4.01, -0.24, 1.3], [6.97, -4.47, 1.23], [7.02, -0.24, 1.23], [9.95, -4.45, 1.25], [9.96, -0.24, 1.2], [12.97, -4.45, 1.27], [12.9, -0.24, 1.27], [15.91, -4.44, 1.26], [15.88, -0.22, 1.34], [18.84, -4.45, 1.25], [18.93, -0.22, 1.25], [0.97, -0.24, 1.29], [4.0, -4.46, 1.23], [6.98, -6.56, 3.3], [6.98, -2.34, 3.3], [9.98, -6.56, 3.31], [9.95, -2.34, 3.31], [9.97, 1.88, 3.3], [12.94, -2.34, 3.33], [12.91, 1.88, 3.32], [15.92, -2.33, 3.33], [15.9, 1.88, 3.33], [18.86, -2.33, 3.28], [0.99, -2.32, 3.32], [3.94, -6.55, 3.28], [3.99, -2.33, 3.3], [6.97, -4.43, 5.43], [6.99, -0.22, 5.43], [9.97, -4.43, 5.43], [9.95, -0.23, 5.44], [12.96, -4.43, 5.46], [12.93, -0.22, 5.45], [15.9, -4.43, 5.46], [15.92, -0.21, 5.46], [18.85, -4.43, 5.45], [18.87, -0.19, 5.47], [0.96, -0.2, 5.41], [3.95, -4.42, 5.42], [4.0, -0.21, 5.42], [6.97, -2.3, 7.45], [10.06, -6.53, 7.43], [9.98, -2.33, 7.43], [9.96, 1.89, 7.52], [12.97, -2.32, 7.52], [12.9, 1.89, 7.52], [15.9, -2.31, 7.59], [15.91, 1.91, 7.53], [18.84, -2.3, 7.53], [0.98, -2.3, 7.53], [3.86, -6.51, 7.28], [3.94, -2.28, 7.5], [6.94, -6.5, 7.4], [7.09, -0.25, 9.78], [9.99, -4.51, 9.59], [10.02, -0.23, 9.59], [12.94, -4.44, 9.56], [12.97, -0.24, 9.57], [15.86, -4.43, 9.72], [15.96, -0.25, 9.65], [18.84, -4.36, 9.56], [18.88, -0.21, 9.63], [0.91, -0.18, 9.52], [3.97, -4.29, 9.59], [3.84, -0.15, 9.58], [6.98, -4.16, 9.46], [6.76, -6.12, 10.83]], "top_of_the_easiest_route_A": [[2.6, -5.1, 20.08], [2.6, -0.89, 20.22], [5.61, -5.18, 19.99], [5.53, -0.87, 20.19], [8.58, -5.18, 19.93], [8.48, -0.85, 20.08], [11.48, -5.02, 20.03], [11.48, -0.91, 20.07], [14.46, -5.02, 19.99], [14.42, -0.83, 20.17], [17.39, -5.05, 20.1], [17.35, -0.87, 20.23], [17.5, 3.38, 20.18], [9.65, 1.23, 17.33], [9.64, -6.64, 17.4], [6.63, -6.01, 17.51], [14.61, 2.84, 17.38], [14.6, -4.99, 17.34], [11.64, -4.39, 17.37], [8.69, -3.79, 17.4], [5.67, -3.2, 17.34], [4.65, -8.25, 17.39], [19.56, -3.42, 17.26], [16.62, -2.8, 17.28], [13.67, -2.16, 17.41], [10.69, -1.56, 17.45], [7.67, -1.01, 17.46], [4.68, -0.43, 17.42], [3.65, -5.4, 17.45], [18.61, -0.58, 17.48], [15.66, 0.02, 17.44], [12.64, 0.64, 17.35], [2.67, -2.58, 17.34], [17.58, 2.24, 17.33], [12.95, -5.62, 18.62], [10.05, -4.92, 18.53], [7.0, -4.25, 18.61], [17.94, -3.88, 18.43], [14.98, -3.34, 18.5], [12.02, -2.62, 18.53], [9.03, -2.16, 18.51], [5.99, -1.6, 18.4], [4.98, -6.58, 18.49], [2.0, -6.07, 18.4], [16.96, -1.17, 18.32], [13.97, -0.44, 18.32], [10.95, 0.21, 18.43], [7.99, 0.69, 18.52], [8.03, -7.13, 18.57], [3.89, -3.72, 18.49], [0.98, -3.05, 18.32], [15.96, 1.76, 18.38], [12.97, 2.33, 18.62], [3.01, -0.92, 18.32], [3.0, -8.7, 18.33], [4.07, -2.96, 20.23], [7.05, -7.25, 20.27], [7.02, -2.95, 20.13], [10.07, -7.24, 20.22], [9.94, -2.94, 20.15], [10.05, 1.24, 20.07], [12.95, -2.95, 20.23], [12.98, 1.25, 20.24], [15.9, -2.94, 20.19], [15.91, 1.29, 20.24], [18.9, -2.94, 20.0], [1.04, -3.0, 20.2], [4.07, -7.22, 20.16], [2.51, -2.35, 1.2], [5.47, -6.57, 1.21], [5.51, -2.38, 1.17], [8.5, -6.55, 1.22], [8.47, -2.38, 1.15], [8.5, 1.9, 1.18], [11.43, -2.38, 1.2], [11.42, 1.88, 1.15], [14.43, -2.35, 1.2], [14.4, 1.88, 1.24], [17.42, -2.32, 1.17], [17.4, 1.87, 1.2], [2.46, -6.57, 1.16], [2.49, -0.22, 3.35], [5.47, -4.45, 3.32], [5.5, -0.23, 3.34], [8.46, -4.46, 3.33], [8.48, -0.24, 3.31], [11.46, -4.46, 3.34], [11.44, -0.24, 3.31], [14.44, -4.46, 3.34], [14.42, -0.24, 3.36], [17.4, -4.45, 3.34], [17.42, -0.24, 3.36], [17.38, 3.99, 3.34], [2.5, -4.45, 3.34], [5.45, -6.54, 5.38], [5.48, -2.33, 5.43], [8.47, -6.55, 5.41], [8.43, -2.34, 5.39], [11.46, -6.56, 5.43], [11.53, -2.34, 5.33], [11.46, 1.87, 5.43], [14.46, -2.34, 5.44], [14.44, 1.88, 5.42], [17.4, -2.33, 5.46], [17.4, 1.88, 5.44], [2.47, -6.54, 5.43], [2.48, -2.33, 5.42], [5.45, -4.4, 7.56], [5.45, -0.21, 7.55], [8.47, -4.42, 7.59], [8.48, -0.26, 7.62], [11.49, -4.44, 7.57], [11.5, -0.22, 7.56], [14.48, -4.47, 7.62], [14.47, -0.2, 7.58], [17.39, -4.47, 7.6], [17.41, -0.2, 7.62], [20.35, -4.45, 7.55], [2.45, -4.41, 7.59], [2.47, -0.21, 7.54], [5.17, -2.31, 9.7], [8.22, -6.5, 9.52], [9.09, -2.67, 9.27], [11.68, -6.61, 9.67], [11.59, -2.42, 9.6], [11.51, 1.79, 9.8], [14.49, -2.32, 9.71], [14.45, 1.8, 9.76], [17.45, -2.36, 9.71], [17.33, 1.97, 9.86], [2.47, -6.55, 9.59], [2.33, -2.22, 9.78], [5.39, -6.52, 9.56], [8.03, -7.18, 11.44], [5.01, -6.52, 11.47], [2.03, -5.85, 11.39], [12.96, -5.56, 11.18], [9.96, -4.95, 11.52], [7.03, -4.25, 11.52], [4.14, -3.71, 11.29], [18.91, 1.02, 11.18], [17.92, -3.91, 11.26], [14.97, -3.45, 11.35], [11.96, -2.8, 11.47], [8.92, -2.13, 11.48], [6.0, -1.54, 11.55], [3.03, -0.87, 11.31], [20.86, -4.54, 11.24], [16.89, -1.07, 11.29], [13.91, -0.62, 11.27], [10.93, 0.1, 11.31], [7.94, 0.55, 11.28], [15.86, 1.68, 11.27], [12.98, 2.38, 11.19], [6.33, 0.18, 12.54], [6.34, -7.63, 12.41], [3.35, -7.02, 12.37], [11.32, 1.74, 12.46], [11.31, -6.09, 12.4], [8.32, -5.48, 12.42], [5.36, -4.86, 12.44], [2.34, -4.26, 12.47], [16.27, 3.4, 12.39], [16.26, -4.46, 12.47], [13.28, -3.88, 12.46], [10.28, -3.24, 12.38], [7.32, -2.74, 12.83], [4.33, -2.05, 12.39], [1.37, -1.44, 12.28], [18.25, -2.22, 12.34], [15.23, -1.68, 12.35], [12.26, -1.08, 12.38], [9.3, -0.44, 12.5], [17.23, 0.55, 12.4], [14.28, 1.15, 12.42], [9.66, -6.61, 13.74], [6.67, -6.02, 13.75], [3.67, -5.4, 13.69], [14.6, -5.02, 13.68], [11.64, -4.42, 13.72], [8.68, -3.83, 13.81], [5.64, -3.21, 13.79], [2.66, -2.56, 13.65], [19.56, -3.38, 13.64], [16.6, -2.78, 13.66], [13.62, -2.2, 13.68], [10.64, -1.6, 13.72], [7.68, -0.97, 13.79], [4.67, -0.38, 13.73], [4.66, -8.23, 13.66], [18.58, -0.56, 13.65], [15.6, 0.01, 13.64], [12.63, 0.61, 13.65], [9.65, 1.24, 13.68], [17.59, 2.24, 13.61], [14.6, 2.82, 13.64], [8.0, 0.69, 14.94], [7.98, -7.13, 14.97], [4.98, -6.53, 14.93], [12.94, 2.31, 14.89], [12.98, -5.55, 14.9], [9.99, -4.94, 14.93], [7.0, -4.4, 15.02], [4.03, -3.73, 14.9], [3.01, -8.76, 14.81], [17.9, -3.96, 14.84], [14.93, -3.34, 14.89], [11.98, -2.73, 14.93], [9.01, -2.11, 15.0], [5.99, -1.5, 14.99], [3.01, -0.92, 14.87], [1.99, -5.93, 14.87], [16.94, -1.11, 14.86], [13.95, -0.51, 14.87], [10.98, 0.11, 14.9], [1.01, -3.1, 14.86], [15.9, 1.71, 14.87], [11.32, -6.05, 16.15], [8.33, -5.49, 16.21], [5.32, -4.91, 16.19], [16.26, -4.48, 16.1], [13.29, -3.85, 16.14], [10.33, -3.25, 16.17], [7.33, -2.68, 16.18], [4.32, -2.05, 16.12], [3.34, -7.07, 16.06], [18.25, -2.24, 16.05], [15.27, -1.64, 16.08], [12.3, -1.04, 16.12], [9.33, -0.45, 16.16], [6.35, 0.15, 16.17], [6.34, -7.66, 16.13], [2.33, -4.28, 16.1], [17.26, 0.56, 16.06], [14.28, 1.18, 16.08], [11.32, 1.78, 16.11], [1.34, -1.42, 16.05], [19.23, -5.07, 16.05], [4.02, -0.24, 1.31], [6.97, -4.47, 1.24], [7.02, -0.24, 1.24], [9.95, -4.46, 1.26], [9.96, -0.25, 1.2], [12.97, -4.46, 1.27], [12.9, -0.24, 1.26], [15.92, -4.45, 1.26], [15.89, -0.23, 1.34], [18.85, -4.45, 1.25], [18.94, -0.23, 1.26], [0.97, -0.24, 1.3], [4.0, -4.46, 1.24], [6.97, -6.56, 3.32], [6.97, -2.35, 3.29], [9.99, -6.56, 3.32], [9.94, -2.35, 3.3], [9.97, 1.87, 3.32], [12.98, -2.35, 3.28], [12.92, 1.87, 3.32], [15.94, -2.34, 3.32], [15.92, 1.87, 3.33], [18.89, -2.34, 3.31], [1.0, -2.33, 3.32], [3.95, -6.56, 3.3], [3.99, -2.33, 3.32], [6.96, -4.44, 5.44], [6.99, -0.22, 5.46], [9.97, -4.45, 5.43], [9.96, -0.22, 5.42], [12.98, -4.47, 5.47], [12.96, -0.22, 5.44], [15.92, -4.45, 5.45], [15.94, -0.22, 5.45], [18.88, -4.44, 5.45], [18.89, -0.22, 5.46], [0.98, -0.22, 5.43], [3.97, -4.43, 5.45], [3.98, -0.22, 5.43], [6.91, -2.3, 7.56], [9.99, -6.53, 7.47], [10.1, -2.27, 7.2], [9.99, 1.87, 7.48], [13.02, -2.34, 7.49], [12.94, 1.87, 7.51], [15.93, -2.33, 7.57], [15.93, 1.88, 7.53], [18.86, -2.33, 7.53], [0.99, -2.31, 7.53], [3.95, -6.53, 7.46], [3.92, -2.31, 7.49], [6.91, -6.54, 7.4], [6.88, 0.24, 9.5], [10.09, -4.82, 9.66], [10.08, -0.31, 9.6], [13.02, -4.46, 9.56], [13.01, -0.28, 9.56], [15.9, -4.46, 9.72], [15.98, -0.27, 9.64], [18.83, -4.41, 9.57], [18.89, -0.25, 9.65], [0.94, -0.16, 9.52], [3.91, -4.49, 9.56], [3.88, -0.17, 9.6], [6.87, -4.38, 9.63], [7.39, -1.94, 10.48]]}, "notes_on_the_results": {"doubts": ["For the Al interstitial, in the perfect crystal: its lowest form has an atom on another element's site, and might come apart.", "For the Al interstitial, in the perfect crystal: its route in any direction passes a form with an atom on another element's site, and such routes weren't sought systematically."]}, "run_times": ["search for forms and paths on the learned potential PET-MAD (304 atoms): 25,057 s on 16 vCPUs (AMD EPYC).", "r²SCAN relaxations of forms, paths and saddles in the DFT code, 13 runs (304 atoms): 813 to 6,540 s each on 16 vCPUs (AMD EPYC, Intel Xeon).", "search for forms and paths on the learned potential PET-MAD, 9 runs (129 to 304 atoms): 2 to 4,533 s each on 8 vCPUs (AMD EPYC, Intel Xeon).", "r²SCAN single point, with a search for lower electronic states, in the DFT code, 17 runs (129 to 433 atoms): 35 to 218 s each on one H100.", "PBEsol stresses of the perfect crystal, for its lattice, in the DFT code (2 atoms): 5 s on 16 vCPUs (AMD EPYC).", "PBEsol single point, with a search for lower electronic states, in the DFT code, 2 runs (304 atoms): 40 to 41 s each on one H100.", "RPBE stresses of the perfect crystal, for its lattice, in the DFT code (2 atoms): 5 s on 16 vCPUs (AMD EPYC).", "RPBE single point, with a search for lower electronic states, in the DFT code, 2 runs (304 atoms): 39 to 41 s each on one H100.", "PBEsol single point, with a search for lower electronic states, in the DFT code, 4 runs (128 to 303 atoms): 22 to 40 s each on one H200.", "RPBE single point, with a search for lower electronic states, in the DFT code, 4 runs (128 to 303 atoms): 21 to 39 s each on one H200.", "r²SCAN relaxations of forms, paths and saddles in the DFT code, 7 runs (129 atoms): 83 to 1,309 s each on 8 vCPUs (AMD EPYC, Intel Xeon).", "r²SCAN single point, with a search for lower electronic states, in the DFT code, 4 runs (128 to 129 atoms): 28 to 50 s each on one H200.", "r²SCAN single point, with a search for lower electronic states, in the DFT code (128 atoms): 307 s on 16 vCPUs (AMD EPYC).", "r²SCAN relaxation (129 atoms): 191 s on 8 vCPUs (Intel Xeon).", "r²SCAN relaxation (433 atoms): 22 s on one H100."]}